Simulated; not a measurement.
{"formula": "Mg6SnO8", "space_group": "Fm-3m", "property": "Raman spectrum", "method": {"name": "harmonic modes at Γ, from force constants, Born charges and Raman tensors by perturbation theory in r²SCAN, with Placzek's formula for a powder's areas at 532 nm and 300 K, off resonance", "program": "The DFT code, with our own scripts for the modes, their symmetries and their areas", "known_error": "In our tests on 40 insulators, half of 110 measured Raman lines were met within 1.4%, and nine in ten within 7%; the line of largest area was the one that is measured strongest in 8 of 10 crystals (whose spectra we took from memory), and no efficiency was set against a measured one."}, "notes": ["Strongest means of largest area. Widths aren't calculated, and a narrow line may stand taller.", "Only a few kinds of bond are examined in naming a mode's motion, so it may also stretch others.", "The values leave out spin–orbit coupling.", "The remaining notes are on the crystal's structure and ground state.", "The gap in r²SCAN is typically 20 to 30% too narrow, by our tests."], "structure": {"cell": {"a": 8.537}, "sites": [["Mg", "24d", 0, 0.25, 0.25], ["Sn", "4a", 0, 0, 0], ["O", "8c", 0.25, 0.25, 0.25], ["O", "24e", 0.2391, 0, 0]], "relaxed_in": "r²SCAN", "starting_structure": "a guess, made by putting other elements into a known structure and scaling its cell"}, "values": {"lines_allowed_by_symmetry": 4, "strongest_line_cm-1": 637, "strongest_line_percent_of_area": 88, "strongest_line_efficiency_1e-9_per_cm_per_sr": 86, "total_efficiency_1e-9_per_cm_per_sr": 98, "lines": [{"frequency_cm-1": 335, "symmetry": "T2g", "area_percent_of_strongest": 7, "kinetic_energy_and_motion": "O 100%; stretches Mg–O"}, {"frequency_cm-1": 500, "symmetry": "Eg", "area_percent_of_strongest": 4, "kinetic_energy_and_motion": "O 100%; stretches Sn–O"}, {"frequency_cm-1": 546, "symmetry": "T2g", "area_percent_of_strongest": 2, "kinetic_energy_and_motion": "O 100%; stretches Mg–O"}, {"frequency_cm-1": 637, "symmetry": "A1g", "area_percent_of_strongest": 100, "kinetic_energy_and_motion": "O 100%; stretches Sn–O"}], "optical_modes_by_where_symmetry_allows_them": {"Raman": "A1g + Eg + 2T2g", "infrared": "6T1u", "neither Raman nor infrared": "A2u + Eu + T1g + 3T2u"}, "mean_electronic_permittivity": 3.08}, "ground_state": {"method": "r²SCAN", "program": "dft", "energy_above_hull_meV_per_atom": 64, "magnetic_order": "none"}, "notes_on_the_results": {"notes": ["In the vibration at 637 cm⁻¹, with the largest move of an atom taken as 0.1 Å, the first-order changes of length include +0.10 Å for Sn–O (2.04 Å long).", "For the three strongest lines, the sites with at least 15% of the kinetic energy are: O2 (100%) in the A1g line at 637 cm⁻¹; O1 (65%) and O2 (35%) in the T2g line at 335 cm⁻¹; O2 (100%) in the Eg line at 500 cm⁻¹. An element's sites are numbered in the structure's order.", "A separate calculation of its harmonic spectrum, by frozen waves, found no imaginary mode at its own wavevectors."]}, "run_times": {"this_property": ["r²SCAN DFPT Γ-point phonons, permittivity and Born charges with their ground state (15 atoms, 4×4×4 k-mesh, further k-points of its own for the field's response): 16 s on 16 vCPUs (AMD EPYC).", "r²SCAN DFPT Raman tensors and χ⁽²⁾ with their ground state (15 atoms, 3×3×3 k-mesh, 4×4×4 k-mesh for the density and further k-points of its own for the field's response): 22 s on 16 vCPUs (AMD EPYC).", "Together these used 10 vCPU-minutes."]}}